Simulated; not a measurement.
{"series": "Single impacts of Ar at 35 eV on bare faces of the class: oxide, along the normal, aimed at a point 0.1 Å from the highest atom of the first element in the host's formula", "what_changes": "the material or face, and with it the cell", "about": "These values are gathered from the members' own records, and the series may have further members that aren't given here. A pair of members is compared in the methods that have both. The methods disagree on it if two put it in opposite orders, each by more than any stated margin, and it's otherwise too close to tell if one is within that margin. Signs are counted likewise. A percentage is null where the mean size is within the margin. Agreement between methods doesn't show that they're right.", "quantities": [{"quantity": "the share of its energy that the projectile takes away, in %", "methods_and_checks": ["Each value is from one trajectory of a neutral atom into a slab at rest, by Born–Oppenheimer dynamics in VASP in the functional that is named. It hasn't been checked against measurements. The periodic cells are small, which can change what leaves and the damage. Such cells were tested against much larger ones with Ar, on a learned potential. Where either cell lost an atom off its top, both lost as many in about 70%. The counts of broken bonds differed by 28% of their mean. Bonds are judged by distance."], "members": [{"member": "bare MgO(100)", "note": "In r²SCAN: The Ar is reflected, and keeps 3.23 eV (9.2% of its energy). Nothing else leaves within 238 fs. No bond is left broken or new. Its own record lists a doubt.", "r²SCAN": 9.2}, {"member": "bare amorphous Al₂O₃", "note": "In r²SCAN: The Ar is reflected, and keeps 1.37 eV (3.9% of its energy). Nothing else leaves within 239 fs. Once relaxed, atoms of the slab that have moved by over 1 Å: none. The furthest move is 0.83 Å. Bonds between its remaining atoms that are broken: 2 Al–O. New ones: 4 Al–O (1.82 to 2.15 Å).", "r²SCAN": 3.9}, {"member": "bare amorphous InGaZnO₄", "note": "In r²SCAN: The Ar is reflected, and keeps 11.03 eV (31.5% of its energy). Nothing else leaves within 316 fs. The computing time ran out before the impact was over, so the slab wasn't relaxed. The run in r²SCAN was stopped early, at 316 fs. Its own record lists a doubt.", "r²SCAN": 31.5}, {"member": "bare monoclinic HfO₂(-111)", "note": "In r²SCAN: The Ar is reflected, and keeps 15.52 eV (44.3% of its energy). Nothing else leaves within 590 fs. No bond is left broken or new. Its own record lists a doubt.", "r²SCAN": 44.3}]}, {"quantity": "the projectile's greatest depth beneath the host's highest atom, in Å", "methods_and_checks": ["Each value is from one trajectory of a neutral atom into a slab at rest, by Born–Oppenheimer dynamics in VASP in the functional that is named. It hasn't been checked against measurements."], "members": [{"member": "bare MgO(100)", "note": "Its own record lists a doubt.", "r²SCAN": -0.81}, {"member": "bare amorphous Al₂O₃", "r²SCAN": -0.54}, {"member": "bare amorphous InGaZnO₄", "note": "The run in r²SCAN was stopped early, at 316 fs. Its own record lists a doubt.", "r²SCAN": -0.2}, {"member": "bare monoclinic HfO₂(-111)", "note": "Its own record lists a doubt.", "r²SCAN": -0.5}]}, {"quantity": "the greatest kinetic energy of any of the slab's atoms, in eV", "methods_and_checks": ["Each value is from one trajectory of a neutral atom into a slab at rest, by Born–Oppenheimer dynamics in VASP in the functional that is named. It hasn't been checked against measurements."], "members": [{"member": "bare MgO(100)", "note": "Its own record lists a doubt.", "r²SCAN": 19.7}, {"member": "bare amorphous Al₂O₃", "r²SCAN": 23.51}, {"member": "bare amorphous InGaZnO₄", "note": "The run in r²SCAN was stopped early, at 316 fs. Its own record lists a doubt.", "r²SCAN": 18.55}, {"member": "bare monoclinic HfO₂(-111)", "note": "Its own record lists a doubt.", "r²SCAN": 16.43}]}, {"quantity": "the potential energy at the step with the greatest force on the projectile, in eV", "methods_and_checks": ["Single points in VASP on structures from one r²SCAN trajectory for each member, counted from the slab at rest and the projectile far away. All the methods share those structures, and what an impact leaves is partly chance, so their agreement doesn't make a jump between members a trend. No such energy has been checked against a measurement."], "members": [{"member": "bare MgO(100)", "note": "Its own record lists a doubt.", "r²SCAN": 15.62, "r²SCAN+rVV10": 15.45, "PBEsol": 14.98, "RPBE": 16.22}, {"member": "bare amorphous Al₂O₃", "r²SCAN": 17.67, "r²SCAN+rVV10": 17.54, "PBEsol": 17.16, "RPBE": 18.37}, {"member": "bare amorphous InGaZnO₄", "note": "The run in r²SCAN was stopped early, at 316 fs. Its own record lists a doubt.", "r²SCAN": 25.25, "r²SCAN+rVV10": 25.11, "PBEsol": 24.36, "RPBE": 26.0}, {"member": "bare monoclinic HfO₂(-111)", "note": "Its own record lists a doubt.", "r²SCAN": 28.75, "r²SCAN+rVV10": 28.57, "PBEsol": 27.83, "RPBE": 29.56, "HSE06": 28.61}], "agreement": {"margin": 0.2, "all methods": {"on_each_member's_sign": {"agree": 4, "disagree": 0}, "on_each_pair's_order": {"agree": 6, "disagree": 0}}, "r²SCAN+rVV10 against r²SCAN": {"on_each_member's_sign": {"agree": 4, "disagree": 0}, "on_each_pair's_order": {"agree": 6, "disagree": 0}, "mean_difference": -0.155, "mean_absolute_difference_as_percent_of_the_mean_size": 0.7, "mean_absolute_difference_in_changes_between_members_as_percent_of_their_mean_size": 0.4}, "PBEsol against r²SCAN": {"on_each_member's_sign": {"agree": 4, "disagree": 0}, "on_each_pair's_order": {"agree": 6, "disagree": 0}, "mean_difference": -0.74, "mean_absolute_difference_as_percent_of_the_mean_size": 3.4, "mean_absolute_difference_in_changes_between_members_as_percent_of_their_mean_size": 3.2}, "RPBE against r²SCAN": {"on_each_member's_sign": {"agree": 4, "disagree": 0}, "on_each_pair's_order": {"agree": 6, "disagree": 0}, "mean_difference": 0.715, "mean_absolute_difference_as_percent_of_the_mean_size": 3.3, "mean_absolute_difference_in_changes_between_members_as_percent_of_their_mean_size": 1.4}}}]}